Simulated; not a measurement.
{"series": "Adsorption of HNMe2 on hexagonal La₂O₃(0001)", "what_changes": "how the surface is ended", "about": "These values are gathered from the members' own records, and the series may have further members that aren't given here. A pair of members is compared in the methods that have both. The methods disagree on it if two put it in opposite orders, each by more than any stated margin, and it's otherwise too close to tell if one is within that margin. Signs are counted likewise. A percentage is null where the mean size is within the margin. Agreement between methods doesn't show that they're right.", "quantities": [{"quantity": "adsorption energy, in eV", "methods_and_checks": ["Plane-wave PAW DFT, with one adsorbate in a periodic slab's cell. A learned potential proposed the poses, r²SCAN+rVV10 relaxed the best, and the other functionals took its lowest structure, which they relaxed again on metals and left as it was elsewhere, so another form may be lower in them. Each value is for the lowest structure found in which the adsorbate stays whole, counted from the clean slab and the free adsorbate, and is negative for binding. A member that reacted in every start, or in effect in its lowest structure, is missing. Reactions weren't searched for and no barrier was calculated, so a member with no remark on a lower product may be only metastable too. Members can also differ in their cell, as each one's coverage shows, and unlike surfaces in their slab's thickness and in how fully they're ended."], "members": [{"member": "bare hexagonal La₂O₃(0001)", "note": "0.8 per nm²; N bonded to the surface's La at 2.72 Å", "r²SCAN+rVV10": -0.89, "rev-vdW-DF2": -0.8, "RPBE-D3": -0.79, "HSE06-D3": -0.97, "ωB97M-V": -0.92}, {"member": "fluorinated hexagonal La₂O₃(0001), with 15.0 F per nm²", "note": "0.8 per nm²; N bonded to the surface's La at 2.65 Å; counted from a metastable form of the clean slab; its class is unchecked against measurements", "r²SCAN+rVV10": -1.15, "rev-vdW-DF2": -1.05, "RPBE-D3": -1.01, "HSE06-D3": -1.17, "ωB97M-V": -1.16}, {"member": "hydroxylated hexagonal La₂O₃(0001), with 10.0 OH per nm²", "note": "0.8 per nm²; N bonded to the surface's La at 2.87 Å, hydrogen-bonded, with 1 La–O bond of the slab opened; counted from a metastable form of the clean slab; its class is unchecked against measurements", "r²SCAN+rVV10": -0.85, "rev-vdW-DF2": -0.71, "RPBE-D3": -0.69, "HSE06-D3": -0.9, "ωB97M-V": -0.82}], "agreement": {"margin": 0.05, "all methods": {"on_each_member's_sign": {"agree": 3, "disagree": 0}, "on_each_pair's_order": {"agree": 2, "disagree": 0, "too_close_to_tell": 1}}, "rev-vdW-DF2 against r²SCAN+rVV10": {"on_each_member's_sign": {"agree": 3, "disagree": 0}, "on_each_pair's_order": {"agree": 2, "disagree": 0, "too_close_to_tell": 1}, "mean_difference": 0.11, "mean_absolute_difference_as_percent_of_the_mean_size": 11.4, "mean_absolute_difference_in_changes_between_members_as_percent_of_their_mean_size": 16.7}, "RPBE-D3 against r²SCAN+rVV10": {"on_each_member's_sign": {"agree": 3, "disagree": 0}, "on_each_pair's_order": {"agree": 2, "disagree": 0, "too_close_to_tell": 1}, "mean_difference": 0.133, "mean_absolute_difference_as_percent_of_the_mean_size": 13.8, "mean_absolute_difference_in_changes_between_members_as_percent_of_their_mean_size": 20.0}, "HSE06-D3 against r²SCAN+rVV10": {"on_each_member's_sign": {"agree": 3, "disagree": 0}, "on_each_pair's_order": {"agree": 2, "disagree": 0, "too_close_to_tell": 1}, "mean_difference": -0.05, "mean_absolute_difference_as_percent_of_the_mean_size": 5.2, "mean_absolute_difference_in_changes_between_members_as_percent_of_their_mean_size": 20.0}, "ωB97M-V against r²SCAN+rVV10": {"on_each_member's_sign": {"agree": 3, "disagree": 0}, "on_each_pair's_order": {"agree": 2, "disagree": 0, "too_close_to_tell": 1}, "mean_difference": -0.00333, "mean_absolute_difference_as_percent_of_the_mean_size": 2.4, "mean_absolute_difference_in_changes_between_members_as_percent_of_their_mean_size": 20.0}}}]}